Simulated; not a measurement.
{"formula": "CaTi2O5", "space_group": "C2", "property": "effective masses", "method": {"name": "r²SCAN without spin–orbit coupling or phonons, as the bare bands' conductivity masses, averaged over each edge's carriers at 300 K", "program": "The DFT code and BoltzTraP2 26.3.1", "known_error": "We have no test on bands as narrow as its holes', whose masses depend strongly on the functional, and whose real carriers often hop as small polarons, while in our tests the electrons' masses of 12 semiconductors were 8% off HSE06's."}, "notes": ["A carrier's mass is the harmonic mean over directions.", "The distance to the next band is the least at one k-point, among the states within 0.1 eV of the edge.", "Values are capped at 50 mₑ. A heavier mass is only rough, and the interpolation's noise can make it far too light.", "Coordinates of k are in the reciprocal axes of the conventional cell.", "The remaining notes are on the crystal's structure and ground state.", "The gap in r²SCAN is typically 20 to 30% too narrow, by our tests."], "values": {"electron_mass_mₑ": 1.2, "electron_masses_by_direction_mₑ": {"along b": 0.7, "along [101]": 1.4, "at 20° from c": 3.3}, "electron_density_of_states_mass_mₑ": 1.4, "effective_density_of_conduction_states_at_300_K_per_cm3": 4.2e+19, "conduction_bottom_at": "zone-boundary point k = (1, 0, −0.5)", "distance_to_the_next_conduction_band_eV": 0.11, "hole_mass_mₑ": 6.3, "hole_masses_by_direction_mₑ": {"along b": 2.3, "at 2° from c": 21, "at 2° from the normal to the bc plane": "over 50"}, "hole_density_of_states_mass_mₑ": 8.0, "effective_density_of_valence_states_at_300_K_per_cm3": 5.7e+20, "valence_top_at": "zone-boundary point k = (0.5, 0.5, −0.5)", "distance_to_the_next_valence_band_eV": 0.48}, "structure": {"cell": {"a": 16.836, "b": 3.795, "c": 9.074, "beta": 100.66}, "sites": [["Ca", "2a", 0, 0, 0], ["Ca", "4c", 0.1613, 0.9964, 0.5229], ["Ti", "4c", 0.0404, 0.5142, 0.7061], ["Ti", "4c", 0.1551, 0.494, 0.1916], ["Ti", "4c", 0.2075, 0.4923, 0.8706], ["O", "2b", 0, 0.494, 0.5], ["O", "4c", 0.0448, 0.993, 0.7195], ["O", "4c", 0.0447, 0.4928, 0.1776], ["O", "4c", 0.1135, 0.4931, 0.9359], ["O", "4c", 0.1568, 0.4947, 0.6751], ["O", "4c", 0.1696, 0.9937, 0.1654], ["O", "4c", 0.1956, 0.4951, 0.3889], ["O", "4c", 0.2376, 0.993, 0.8936]], "relaxed_in": "r²SCAN", "starting_structure": "a guess, made by putting other elements into another crystal's structure, and relaxing or resizing it with learned potentials"}, "ground_state": {"method": "r²SCAN", "program": "dft", "energy_above_hull_meV_per_atom": 44, "magnetic_order": "none"}, "notes_on_the_results": {"notes": ["Holes, whose edge lies at the zone-boundary point k = (0.5, 0.5, −0.5): 2.34 mₑ along b, 21.0 at 2° from c and 520 at 2° from the normal to the bc plane, with a harmonic mean of 6.29. Their density-of-states mass, with all bands and valleys, is 8.02 mₑ. At the edge's own wavevector, the next band lies 0.57 eV lower. Among the states within 0.1 eV of the edge, that vertical distance falls to about 0.48 eV.", "The remaining notes are on the crystal's structure and ground state.", "The crystal lies 44 meV per atom above another structure of this formula, one built by analogy with a form of CaGe₂O₅, in space group Pbam."]}, "run_times": {"this_property": ["r²SCAN single point with band energies, 5 runs (24 atoms, 36 k-points): from 16 s (bands at 60 k-points) to 42 s (bands at 320 k-points) on 16 vCPUs (AMD EPYC), summing to 2.8 min.", "r²SCAN single point with band energies (24 atoms, 36 k-points, bands at 1 k-point): 17 s on 4 vCPUs (AMD EPYC).", "BoltzTraP2, band interpolation and Boltzmann transport (24 atoms, 3 bands, 499 irreducible k-points): 5 s on 4 vCPUs (AMD EPYC).", "Together these used 47 vCPU-minutes."]}}